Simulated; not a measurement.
{"material": "Pbca PdSe₂(001) on F-43m SiGe(110)", "family": "junctions of semiconductors and insulators", "design": {"substrate": "SiGe", "film": "PdSe2", "fit": 1}, "method": "One abrupt interface between two stoichiometric slabs in vacuum, at 0 K, with the film strained to the substrate. Indices are on the axes of each space group's standard setting. Each crystal was relaxed beforehand in r²SCAN+rVV10 in VASP. The learned potential PET-MAD ranked its faces and endings, and with D3 chose the arrangement, and but for magnetic metals and some other magnets set the film's thinning and inner displacements and each slab's far face, which DFT holds as they are. r²SCAN+rVV10 in our DFT code (PAW, 480 eV, dipole correction) relaxed up to 6 Å on each side of the interface, and the same atoms of each slab alone, for up to three pairs of endings. The values are those of the pair with the highest work of separation less the cost of its two cuts, which is the potential's less what the bare slabs gain in DFT. Band edges are those of the unstrained bulk crystals in HSE06, plus any spin–orbit shift, lined up by the atoms' potentials in each slab's middle, and followed to the interface along any field there. The spin–orbit shifts of PdSe₂ are HSE06's own, on that build. They're how far the whole zone's edges move, against the mean potential, when the coupling is turned on. The spin–orbit shifts of SiGe are from r²SCAN in VASP. A bare slab's levels follow its field only until a band edge reaches the Fermi level, but the dipole follows it all the way, as the joined cell's levels do.", "check_against_measurements": {"summary": "The valence offsets were compared with published measurements on 103 pairs, whatever face was measured, and the conduction offsets on 40, many of them derived from measured gaps. They were 0.91 and 0.93 eV off (root mean square). Half of the valence offsets were within 0.38 eV, but 19 missed by over 1 eV, and the worst by 3.9 eV. Sorted afterwards, those with a face that is said to be made neutral by a partly filled plane, or with a warning of a field, did no better than predicting no change, and those with a gap of over 6 eV were about 1.2 eV off. The work and the dipole are unchecked. About a fifth of the library was added after this comparison: most of its magnets, ordered alloys and semimetals, every crystal of over 24 atoms, and those with Pr, Nd or a noble gas.", "properties": {"valence offset": {"bar": "missed, with a mean error in a change of 0.92 eV, against a bar of 0.35 and 1.76 for predicting no change", "least_change_taken_as_resolved": "0.95 eV"}, "conduction offset": {"bar": "missed, with a mean error in a change of 0.70 eV, against a bar of 0.35 and 1.42 for predicting no change", "least_change_taken_as_resolved": "0.95 eV"}}}, "known_limit": "Our DFT code often warns that a k-mesh, which is shifted off Γ, lacks the crystal's symmetry. For 107 bulk crystals with that warning, the HSE06 gaps were within 0.1 eV of VASP's. Its effect on the slabs is untested.", "warnings": ["Nothing tests how far the two crystals would react in time, or whether this interface could be grown. Other faces, endings or oxygen contents can give very different values."], "caution": "Some of these results are doubtful; see the notes after them.", "substrate": {"formula": "SiGe", "space_group": "F-43m", "lattice_lengths_A": [5.53, 5.53, 5.53], "face": "(110)", "cells_in_the_ending": 1, "outer_planes_before_relaxing": "SiGe, SiGe at 2.0 Å", "on_the_relaxed_bare_face": "each element's outermost atom lies at a depth of 0.0 Å for Ge and 0.8 Å for Si", "hse06_gap_eV": 1.01, "r2scan_rvv10_gap_without_spin_orbit_coupling_eV": 0.72, "spin_orbit_coupling_included": true, "bare_ionisation_energy_eV": 5.11, "bare_electron_affinity_eV": 4.1}, "film": {"formula": "PdSe2", "space_group": "Pbca", "lattice_lengths_A": [5.777, 5.901, 7.745], "face": "(001)", "cells_in_the_ending": 1, "outer_planes_before_relaxing": "Se₂, Pd₂ at 0.7 Å, Se₂ at 1.4 Å", "on_the_relaxed_bare_face": "each element's outermost atom lies at a depth of 0.0 Å for Se and 0.8 Å for Pd", "note": "The lattice lengths are the unstrained crystal's, and the bare levels the strained film's.", "hse06_gap_eV": 0.6, "r2scan_rvv10_gap_without_spin_orbit_coupling_eV": 0.07, "spin_orbit_coupling_included": true, "bare_ionisation_energy_eV": 4.96, "bare_electron_affinity_eV": 4.36}, "fit": "2 cells of PdSe₂(001) on 3 of SiGe(110), with [100] along [001], in 64.9 Å² and 150 atoms; the film is strained by −0.6% and −4.3% in the plane and +5.2% along its normal", "values": {"valence_offset_eV": 0.36, "conduction_offset_eV": -0.05, "work_of_separation_J_per_m2": 0.88, "shortest_distance_across_A": 2.31, "interface_dipole_eV": 0.25, "alignment": "between types I and II, as the two conduction edges are nearly level"}, "standard_errors": {}, "definitions": {"valence_offset_eV": "The film's valence edge less the substrate's.", "conduction_offset_eV": "The film's conduction edge less the substrate's.", "work_of_separation_J_per_m2": "The energy to part the interface into two relaxed slabs, with the film still strained.", "shortest_distance_across_A": "The shortest distance between an atom of the substrate and one of the film.", "interface_dipole_eV": "How far joining raises the film's levels against the substrate's, from where a common vacuum level puts them."}, "search": ["the learned potential PET-MAD, with D3's dispersion, relaxed 32 placings, and has a work of separation of 0.89 J/m² for this one", "SiGe ends, before relaxing and in one cell of its face, in SiGe, SiGe at 2.0 Å", "PdSe₂ ends, before relaxing and in one cell of its face, in Se₂, Pd₂ at 0.7 Å, Se₂ at 1.4 Å", "the far face of SiGe, away from the interface, is capped with hydrogen, which the count of atoms includes"], "other_endings": [], "bonding": "shortest distance across 2.31 Å (Se–Si, the film's atom first); contacts within 1.17 times their covalent radii and 0.7 Å of both atoms' shortest: Se–Si 4.6 per nm² at 2.31–2.43 Å, Pd–Ge 3.1 per nm² at 2.44–2.52 Å, Pd–Si 3.1 per nm² at 2.51–2.60 Å, Se–Ge 1.5 per nm² at 2.56 Å", "structure": {"cell_A": [[0.0, 5.53, 0.0], [-11.732, 0.0, 0.0], [0.0, 0.0, 60.48]], "symbols": "Ge Si Ge Si Ge Si Ge Si Ge Si Ge Si Ge Si Ge Si Ge Si Ge Si Ge Si Ge Si H H Ge Si Ge Si Ge Si Ge Si Ge Si Ge Si Ge Si Ge Si Ge Si Ge Si Ge Si Ge Si H H Ge Si Ge Si Ge Si Ge Si Ge Si Ge Si Ge Si Ge Si Ge Si Ge Si Ge Si Ge Si H H Se Se Pd Pd Se Se Se Se Pd Pd Se Se Se Se Pd Pd Se Se Se Se Pd Pd Se Se Se Se Pd Pd Se Se Se Se Pd Pd Se Se Se Se Pd Pd Se Se Se Se Pd Pd Se Se Se Se Pd Pd Se Se Se Se Pd Pd Se Se Se Se Pd Pd Se Se Se Se Pd Pd Se Se", "substrate_atoms": 78, "positions_from_the_learned_potential_A": [[-5.86, 2.75, 8.18], [-3.9, 1.4, 8.17], [-7.81, 0.0, 10.1], [-5.86, 4.15, 10.1], [-5.86, 2.77, 12.06], [-7.82, 1.38, 12.06], [-7.82, 0.0, 14.01], [-5.87, 4.15, 14.01], [-5.87, 2.77, 15.97], [-7.82, 1.38, 15.97], [-7.82, 5.53, 17.92], [-5.87, 4.15, 17.92], [-5.87, 2.77, 19.88], [-7.82, 1.38, 19.88], [-7.82, 0.0, 21.83], [-5.87, 4.15, 21.83], [-5.87, 2.77, 23.79], [-7.82, 1.38, 23.79], [-7.85, 5.52, 25.73], [-5.86, 4.2, 25.68], [-5.86, 2.8, 27.57], [-7.78, 1.39, 27.67], [-7.8, 5.5, 29.59], [-5.93, 4.01, 29.62], [-5.86, 3.64, 6.93], [-3.9, 0.52, 6.96], [-1.95, 2.75, 8.18], [-11.72, 1.4, 8.17], [-3.9, 0.0, 10.1], [-1.95, 4.15, 10.1], [-1.95, 2.77, 12.06], [-3.91, 1.38, 12.06], [-3.91, 0.0, 14.01], [-1.96, 4.15, 14.01], [-1.96, 2.77, 15.97], [-3.91, 1.38, 15.97], [-3.91, 5.53, 17.92], [-1.96, 4.15, 17.92], [-1.96, 2.77, 19.88], [-3.91, 1.38, 19.88], [-3.91, 0.0, 21.83], [-1.96, 4.15, 21.83], [-1.96, 2.77, 23.79], [-3.91, 1.38, 23.79], [-3.88, 0.0, 25.75], [-1.95, 4.11, 25.79], [-1.95, 2.76, 27.8], [-3.94, 1.41, 27.69], [-4.07, 0.03, 29.65], [-2.07, 4.23, 29.76], [-1.95, 3.64, 6.93], [-11.72, 0.52, 6.96], [-9.77, 2.75, 8.18], [-7.81, 1.4, 8.17], [-11.72, 0.0, 10.1], [-9.77, 4.15, 10.1], [-9.77, 2.77, 12.06], [-11.73, 1.38, 12.06], [0.0, 0.0, 14.01], [-9.78, 4.15, 14.01], [-9.78, 2.77, 15.97], [0.0, 1.38, 15.97], [0.0, 5.53, 17.92], [-9.78, 4.15, 17.92], [-9.78, 2.77, 19.88], [0.0, 1.38, 19.88], [0.0, 0.0, 21.83], [-9.78, 4.15, 21.83], [-9.78, 2.77, 23.79], [0.0, 1.38, 23.79], [-0.02, 5.53, 25.78], [-9.8, 4.13, 25.76], [-9.79, 2.7, 27.7], [-0.02, 1.33, 27.8], [-11.71, 5.45, 29.79], [-9.7, 4.13, 29.61], [-9.77, 3.64, 6.93], [-7.81, 0.52, 6.96], [-2.97, 0.25, 53.55], [-5.91, 4.14, 53.55], [-8.14, 3.59, 52.72], [-5.21, 0.79, 52.72], [-7.46, 1.38, 51.99], [-4.53, 3.01, 51.99], [-7.55, 4.15, 49.55], [-4.61, 0.24, 49.55], [-8.23, 0.81, 48.77], [-5.3, 3.58, 48.78], [-3.06, 3.0, 47.99], [-5.98, 1.37, 47.98], [-3.05, 0.23, 45.49], [-5.97, 4.13, 45.49], [-8.23, 3.58, 44.7], [-5.3, 0.81, 44.7], [-7.54, 1.39, 43.91], [-4.61, 3.01, 43.9], [-7.54, 4.15, 41.41], [-4.62, 0.25, 41.42], [-8.23, 0.81, 40.62], [-5.3, 3.58, 40.62], [-3.06, 3.0, 39.83], [-5.98, 1.37, 39.83], [-3.05, 0.23, 37.33], [-5.97, 4.13, 37.34], [-8.23, 3.58, 36.54], [-5.3, 0.81, 36.55], [-7.55, 1.4, 35.79], [-4.61, 3.0, 35.78], [-6.77, 4.86, 33.24], [-4.63, 0.25, 33.76], [-7.97, 0.98, 31.88], [-4.88, 3.85, 32.15], [-2.73, 2.78, 31.59], [-5.91, 2.03, 30.93], [-8.84, 0.25, 53.55], [-0.04, 4.14, 53.55], [-2.27, 3.59, 52.72], [-11.07, 0.79, 52.72], [-1.6, 1.38, 51.99], [-10.39, 3.01, 51.99], [-1.68, 4.15, 49.55], [-10.48, 0.24, 49.55], [-2.37, 0.81, 48.77], [-11.17, 3.58, 48.78], [-8.92, 3.0, 47.99], [-0.12, 1.37, 47.98], [-8.92, 0.23, 45.49], [-0.11, 4.13, 45.49], [-2.36, 3.58, 44.7], [-11.16, 0.81, 44.7], [-1.67, 1.39, 43.91], [-10.48, 3.01, 43.9], [-1.68, 4.15, 41.41], [-10.49, 0.25, 41.42], [-2.37, 0.81, 40.62], [-11.17, 3.58, 40.62], [-8.92, 3.0, 39.83], [-0.12, 1.37, 39.83], [-8.92, 0.23, 37.33], [-0.11, 4.13, 37.34], [-2.36, 3.58, 36.54], [-11.16, 0.81, 36.55], [-1.68, 1.36, 35.75], [-10.47, 3.0, 35.75], [-1.6, 4.0, 33.37], [-10.06, 0.22, 33.17], [-2.87, 0.26, 31.76], [-11.07, 3.55, 32.52], [-8.94, 3.16, 31.55], [-0.07, 1.27, 31.98]], "relaxed_positions_A": [[-5.86, 2.75, 8.18], [-3.9, 1.4, 8.17], [-7.81, 0.0, 10.1], [-5.86, 4.15, 10.1], [-5.86, 2.77, 12.06], [-7.82, 1.38, 12.06], [-7.82, 0.0, 14.01], [-5.87, 4.15, 14.01], [-5.87, 2.77, 15.97], [-7.82, 1.38, 15.97], [-7.82, 5.53, 17.92], [-5.87, 4.15, 17.92], [-5.87, 2.77, 19.88], [-7.82, 1.38, 19.88], [-7.82, 0.0, 21.83], [-5.87, 4.15, 21.83], [-5.87, 2.77, 23.79], [-7.82, 1.38, 23.79], [-7.83, 5.53, 25.73], [-5.85, 4.2, 25.7], [-5.85, 2.82, 27.61], [-7.77, 1.39, 27.66], [-7.79, 5.51, 29.58], [-5.91, 4.01, 29.67], [-5.86, 3.64, 6.93], [-3.9, 0.52, 6.96], [-1.95, 2.75, 8.18], [-11.72, 1.4, 8.17], [-3.9, 0.0, 10.1], [-1.95, 4.15, 10.1], [-1.95, 2.77, 12.06], [-3.91, 1.38, 12.06], [-3.91, 0.0, 14.01], [-1.96, 4.15, 14.01], [-1.96, 2.77, 15.97], [-3.91, 1.38, 15.97], [-3.91, 5.53, 17.92], [-1.96, 4.15, 17.92], [-1.96, 2.77, 19.88], [-3.91, 1.38, 19.88], [-3.91, 0.0, 21.83], [-1.96, 4.15, 21.83], [-1.96, 2.77, 23.79], [-3.91, 1.38, 23.79], [-3.88, 0.01, 25.75], [-1.94, 4.13, 25.77], [-1.94, 2.79, 27.78], [-3.92, 1.44, 27.68], [-4.09, 0.08, 29.63], [-2.06, 4.28, 29.72], [-1.95, 3.64, 6.93], [-11.72, 0.52, 6.96], [-9.77, 2.75, 8.18], [-7.81, 1.4, 8.17], [-11.72, 0.0, 10.1], [-9.77, 4.15, 10.1], [-9.77, 2.77, 12.06], [-11.73, 1.38, 12.06], [0.0, 0.0, 14.01], [-9.78, 4.15, 14.01], [-9.78, 2.77, 15.97], [0.0, 1.38, 15.97], [0.0, 5.53, 17.92], [-9.78, 4.15, 17.92], [-9.78, 2.77, 19.88], [0.0, 1.38, 19.88], [0.0, 0.0, 21.83], [-9.78, 4.15, 21.83], [-9.78, 2.77, 23.79], [0.0, 1.38, 23.79], [-0.01, 5.53, 25.77], [-9.79, 4.14, 25.76], [-9.77, 2.71, 27.7], [-0.01, 1.35, 27.78], [-11.68, 5.44, 29.75], [-9.68, 4.13, 29.62], [-9.77, 3.64, 6.93], [-7.81, 0.52, 6.96], [-3.0, 0.21, 53.6], [-5.94, 4.1, 53.6], [-8.17, 3.55, 52.78], [-5.24, 0.75, 52.78], [-7.49, 1.34, 52.04], [-4.56, 2.97, 52.04], [-7.58, 4.11, 49.6], [-4.64, 0.2, 49.61], [-8.26, 0.78, 48.83], [-5.33, 3.54, 48.83], [-3.09, 2.96, 48.04], [-6.01, 1.34, 48.03], [-3.08, 0.19, 45.54], [-6.0, 4.09, 45.54], [-8.26, 3.54, 44.75], [-5.33, 0.77, 44.75], [-7.57, 1.35, 43.97], [-4.64, 2.97, 43.96], [-7.57, 4.12, 41.46], [-4.65, 0.22, 41.47], [-8.26, 0.78, 40.68], [-5.33, 3.54, 40.68], [-3.09, 2.96, 39.89], [-6.01, 1.34, 39.88], [-3.08, 0.19, 37.39], [-6.0, 4.09, 37.39], [-8.26, 3.54, 36.6], [-5.33, 0.77, 36.6], [-7.57, 1.36, 35.83], [-4.63, 2.95, 35.82], [-6.76, 4.83, 33.28], [-4.57, 0.17, 33.73], [-8.04, 0.87, 31.92], [-4.94, 3.89, 31.98], [-2.74, 2.81, 31.53], [-5.99, 1.94, 30.94], [-8.87, 0.21, 53.6], [-0.07, 4.1, 53.6], [-2.3, 3.55, 52.78], [-11.1, 0.75, 52.78], [-1.63, 1.34, 52.04], [-10.42, 2.97, 52.04], [-1.71, 4.11, 49.6], [-10.51, 0.2, 49.61], [-2.4, 0.78, 48.83], [-11.2, 3.54, 48.83], [-8.95, 2.96, 48.04], [-0.15, 1.34, 48.03], [-8.95, 0.19, 45.54], [-0.14, 4.09, 45.54], [-2.39, 3.54, 44.75], [-11.19, 0.77, 44.75], [-1.7, 1.35, 43.97], [-10.51, 2.97, 43.96], [-1.71, 4.12, 41.46], [-10.52, 0.22, 41.47], [-2.4, 0.78, 40.68], [-11.2, 3.54, 40.68], [-8.95, 2.96, 39.89], [-0.15, 1.34, 39.88], [-8.95, 0.19, 37.39], [-0.14, 4.09, 37.39], [-2.39, 3.54, 36.6], [-11.19, 0.77, 36.6], [-1.71, 1.33, 35.79], [-10.49, 2.95, 35.81], [-1.6, 3.92, 33.42], [-10.12, 0.1, 33.21], [-2.82, 0.26, 31.7], [-11.11, 3.44, 32.56], [-8.99, 3.07, 31.54], [-0.12, 1.17, 31.98]], "largest_force_eV_per_A": 0.038}, "notes_on_the_results": {"warnings": ["Alone, the slab of SiGe has states deep in its gap, as a face that isn't fully reconstructed does. Its bare levels, the dipole and the work may therefore be far from a real surface's, and so may the line-up where the crystals hardly bond.", "The joined cell has next to no gap in r²SCAN, so the offsets depend on how the states there are filled.", "The comparison with measurements had no search of the whole zone, and took every spin–orbit shift from r²SCAN, so it doesn't test how the edges of PdSe₂ are found here."]}, "run_times": ["structure search with the learned potential PET-MAD and D3 (150 atoms): 331 s on 16 vCPUs (AMD EPYC).", "r²SCAN+rVV10 potentials and edges of a bulk crystal in our DFT code, 2 runs (2 to 12 atoms): 3 to 7 s each on 16 vCPUs (AMD EPYC).", "HSE06 band edges of a bulk crystal in our DFT code, 2 runs (2 to 12 atoms): 4 to 19 s each on 16 vCPUs (AMD EPYC).", "r²SCAN+rVV10 relaxation of a slab in our DFT code, 3 runs (72 to 150 atoms): 119 to 1,363 s each on 16 vCPUs (Intel Xeon).", "r²SCAN+rVV10 single point of a slab in our DFT code, 3 runs (72 to 150 atoms): 41 to 270 s each on 16 vCPUs (AMD EPYC, Intel Xeon).", "HSE06 band edges of SiGe, at listed points and over the zone, in our DFT code (2 atoms): 6 s on 16 vCPUs (AMD EPYC).", "HSE06 band edges of PdSe₂, at listed points and over the zone, in our DFT code (12 atoms): 21 s on 16 vCPUs (AMD EPYC).", "HSE06 band edges of PdSe₂ over the zone, without and with spin–orbit coupling, each started from r²SCAN, in our DFT code (12 atoms): 339 s on 16 vCPUs (Intel Xeon)."]}